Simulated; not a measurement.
{"series": "The cleavage of hcp Ru on (0 0 0 1), with Ta on Ru sites", "what_changes": "the coverage", "about": "These values are gathered from the members' own records, and the series may have further members that aren't given here. A pair of members is compared in the methods that have both. The methods disagree on it if two put it in opposite orders, each by more than any stated margin, and it's otherwise too close to tell if one is within that margin. Signs are counted likewise. A percentage is null where the mean size is within the margin. Agreement between methods doesn't show that they're right.", "quantities": [{"quantity": "the change in the relaxed work of separation, in eV for each guest", "methods_and_checks": ["The work of separation is the energy to part the crystal at a cut, per unit area, and so is the sum of the two new faces' energies. The rigid one moves the two sides apart with no atom relaxed, and the traction is its slope with the opening. The relaxed work's change for each guest is the guest's energy on the new face less that in the crystal, which is the segregation energy in Rice and Wang's theory of embrittlement. A negative one weakens the crystal. The number of guests is fixed, as in a fast fracture, and every cell is neutral. r²SCAN relaxed a member in VASP 6.6.1 (a patched build), and any other functional is a single point on its structures, strained to its own lattice but for HSE06 and r²SCAN+rVV10. On the cases calculated so far, the main method missed its check against published measurements, most of them taken from abstracts or at second hand: against solutes' measured enthalpies of segregation to elements' surfaces, the sign was right in 63 of 69. The size was off by 85% (0.33 eV) at the median of 30, and typically 1.7 times the measured one, and the order was right in 87% of the pairs whose measurements differ by over 30%."], "members": [{"member": "1.75 per nm²", "note": "A trial of moments didn't converge, so a lower magnetic state may have been missed.", "r2SCAN": -0.32, "PBEsol": -0.39, "RPBE": -0.25, "r2SCAN+rVV10": -0.37}, {"member": "3.95 per nm²", "r2SCAN": -0.06, "PBEsol": -0.15, "RPBE": -0.02, "r2SCAN+rVV10": -0.06}, {"member": "5.26 per nm²", "r2SCAN": -0.28, "PBEsol": -0.36, "RPBE": -0.21, "r2SCAN+rVV10": -0.31}, {"member": "7.9 per nm²", "r2SCAN": -0.1, "PBEsol": -0.18, "RPBE": -0.05, "r2SCAN+rVV10": -0.12}, {"member": "15.79 per nm²", "note": "From either of two starts, a single point for r²SCAN's value kept under half the moments of the state that it repeats, so it may be another magnetic state's. From either of two starts, a single point for PBEsol's value kept under half the moments of the state that it repeats, so it may be another magnetic state's. From either of two starts, a single point for RPBE's value kept under half the moments of the state that it repeats, so it may be another magnetic state's. From either of two starts, a single point for r²SCAN+rVV10's value kept under half the moments of the state that it repeats, so it may be another magnetic state's.", "r2SCAN": 0.05, "PBEsol": -0.01, "RPBE": 0.08, "r2SCAN+rVV10": 0.02}], "agreement": {"margin": 0.03, "all methods": {"on_each_member's_sign": {"agree": 3, "disagree": 0, "too_close_to_tell": 2}, "on_each_pair's_order": {"agree": 8, "disagree": 0, "too_close_to_tell": 2}}, "PBEsol against r2SCAN": {"on_each_member's_sign": {"agree": 4, "disagree": 0, "too_close_to_tell": 1}, "on_each_pair's_order": {"agree": 8, "disagree": 0, "too_close_to_tell": 2}, "mean_difference": -0.076, "mean_absolute_difference_as_percent_of_the_mean_size": 46.9, "mean_absolute_difference_in_changes_between_members_as_percent_of_their_mean_size": 7.3}, "RPBE against r2SCAN": {"on_each_member's_sign": {"agree": 4, "disagree": 0, "too_close_to_tell": 1}, "on_each_pair's_order": {"agree": 9, "disagree": 0, "too_close_to_tell": 1}, "mean_difference": 0.052, "mean_absolute_difference_as_percent_of_the_mean_size": 32.1, "mean_absolute_difference_in_changes_between_members_as_percent_of_their_mean_size": 11.5}, "r2SCAN+rVV10 against r2SCAN": {"on_each_member's_sign": {"agree": 4, "disagree": 0, "too_close_to_tell": 1}, "on_each_pair's_order": {"agree": 10, "disagree": 0}, "mean_difference": -0.026, "mean_absolute_difference_as_percent_of_the_mean_size": 16.0, "mean_absolute_difference_in_changes_between_members_as_percent_of_their_mean_size": 11.5}}}, {"quantity": "the change in the peak of the rigid traction, in per cent", "methods_and_checks": ["The work of separation is the energy to part the crystal at a cut, per unit area, and so is the sum of the two new faces' energies. The rigid one moves the two sides apart with no atom relaxed, and the traction is its slope with the opening. The relaxed work's change for each guest is the guest's energy on the new face less that in the crystal, which is the segregation energy in Rice and Wang's theory of embrittlement. A negative one weakens the crystal. The number of guests is fixed, as in a fast fracture, and every cell is neutral. r²SCAN relaxed a member in VASP 6.6.1 (a patched build), and any other functional is a single point on its structures, strained to its own lattice but for HSE06 and r²SCAN+rVV10. On the cases calculated so far, the main method missed its check against published measurements, most of them taken from abstracts or at second hand: against solutes' measured enthalpies of segregation to elements' surfaces, the sign was right in 63 of 69. The size was off by 85% (0.33 eV) at the median of 30, and typically 1.7 times the measured one, and the order was right in 87% of the pairs whose measurements differ by over 30%."], "members": [{"member": "1.75 per nm²", "note": "A trial of moments didn't converge, so a lower magnetic state may have been missed.", "r2SCAN": -1.9, "PBEsol": -2.0, "RPBE": -1.9, "r2SCAN+rVV10": -1.9}, {"member": "3.95 per nm²", "r2SCAN": -1.4, "PBEsol": -2.3, "RPBE": -1.5, "r2SCAN+rVV10": -1.4}, {"member": "5.26 per nm²", "r2SCAN": -3.7, "PBEsol": -4.4, "RPBE": -3.7, "r2SCAN+rVV10": -3.8}, {"member": "7.9 per nm²", "r2SCAN": -3.8, "PBEsol": -5.1, "RPBE": -3.7, "r2SCAN+rVV10": -3.9}, {"member": "15.79 per nm²", "note": "From either of two starts, a single point for r²SCAN's value kept under half the moments of the state that it repeats, so it may be another magnetic state's. From either of two starts, a single point for PBEsol's value kept under half the moments of the state that it repeats, so it may be another magnetic state's. From either of two starts, a single point for RPBE's value kept under half the moments of the state that it repeats, so it may be another magnetic state's. From either of two starts, a single point for r²SCAN+rVV10's value kept under half the moments of the state that it repeats, so it may be another magnetic state's.", "r2SCAN": 0.5, "PBEsol": -2.8, "RPBE": 0.9, "r2SCAN+rVV10": -0.2}], "agreement": {"margin": 1.0, "all methods": {"on_each_member's_sign": {"agree": 4, "disagree": 0, "too_close_to_tell": 1}, "on_each_pair's_order": {"agree": 6, "disagree": 0, "too_close_to_tell": 4}}, "PBEsol against r2SCAN": {"on_each_member's_sign": {"agree": 4, "disagree": 0, "too_close_to_tell": 1}, "on_each_pair's_order": {"agree": 6, "disagree": 0, "too_close_to_tell": 4}, "mean_difference": -1.26, "mean_absolute_difference_as_percent_of_the_mean_size": 55.8, "mean_absolute_difference_in_changes_between_members_as_percent_of_their_mean_size": 64.2}, "RPBE against r2SCAN": {"on_each_member's_sign": {"agree": 4, "disagree": 0, "too_close_to_tell": 1}, "on_each_pair's_order": {"agree": 8, "disagree": 0, "too_close_to_tell": 2}, "mean_difference": 0.08, "mean_absolute_difference_as_percent_of_the_mean_size": 5.3, "mean_absolute_difference_in_changes_between_members_as_percent_of_their_mean_size": 10.1}, "r2SCAN+rVV10 against r2SCAN": {"on_each_member's_sign": {"agree": 4, "disagree": 0, "too_close_to_tell": 1}, "on_each_pair's_order": {"agree": 8, "disagree": 0, "too_close_to_tell": 2}, "mean_difference": -0.18, "mean_absolute_difference_as_percent_of_the_mean_size": 8.0, "mean_absolute_difference_in_changes_between_members_as_percent_of_their_mean_size": 13.8}}}]}